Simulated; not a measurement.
{"formula": "Y2GaSbO7", "space_group": "Imma", "property": "orbital make-up of the electronic states", "method": {"name": "r²SCAN, with Löwdin's projections of the states", "program": "our DFT code", "known_error": "In our tests on 61 crystals, our DFT code and VASP agreed within 0.05 eV on a centre and 1 point on a share nine times in ten, but another choice of orbitals often changes a share by 10 to 60% of itself, and typically moves a centre by 0.1 eV, or by 0.3 for an early metal's d and 0.7 for a metal's p."}, "notes": ["Our DFT code projects the states on free atoms' orbitals, made orthogonal by Löwdin's method, and our own script averages over energy, so counts and shares are approximate.", "A shell's centre is the mean energy of the middle 80% of its filled states, over all its element's atoms, and its marks are the means around their 10% and 90% points. Its count includes its share of the bonds, so a formally empty shell has one too.", "What a shell has below the lowest energy that is counted, as in the 2s bands of N, O and F, is left out, so its count can be short.", "Energies are from the valence-band top, and states are counted down to −12 eV, or −17 for Ga 4s and Sb 5s. A shell may have gaps between its marks, so its centre is a mean and needn't be a level. Weight in a distant band can pull a mark far out, and the centre too.", "The shares of the highest filled and the lowest empty state are means over any states that are degenerate with them. Those within 0.3 eV can differ, since a flatter band nearby can outweigh that state.", "The rest of the states lies in shells that aren't named, such as most elements' outer s, or in no orbital, as between the atoms. At the lowest empty state it is so large that the named shells are a poor description. Most metals' empty p shells aren't projected on, so their neighbours' counts and shares take in part of that weight.", "The d shell of Y is wide enough to take in part of the neighbours' states, so its weight in the filled states can be too high.", "These states are calculated without spin–orbit coupling, which would split Sb 5p.", "The remaining notes are on the crystal's structure and ground state.", "The gap in r²SCAN is typically 20 to 30% too narrow, by our tests."], "structure": {"cell": {"a": 7.149, "b": 7.274, "c": 10.174}, "sites": [["Y", "4a", 0, 0, 0], ["Y", "4c", 0.25, 0.25, 0.25], ["Ga", "4d", 0.25, 0.25, 0.75], ["Sb", "4b", 0, 0, 0.5], ["O", "4e", 0, 0.25, 0.1263], ["O", "4e", 0, 0.25, 0.4194], ["O", "4e", 0, 0.25, 0.8331], ["O", "16j", 0.2046, 0.0391, 0.6257]], "relaxed_in": "r²SCAN", "starting_structure": "a guess, made by putting other elements into another crystal's structure, and relaxing or resizing it with learned potentials"}, "values": {"filled_shells": {"Y 4d": {"electrons_per_atom": 1.1, "centre_eV": -3.01, "lower_mark_eV": -4.8, "upper_mark_eV": -1.2}, "Ga 4s": {"electrons_per_atom": 0.5, "centre_eV": -5.44, "lower_mark_eV": -8.5, "upper_mark_eV": -2.8}, "Ga 4p": {"electrons_per_atom": 0.7, "centre_eV": -3.48, "lower_mark_eV": -5.6, "upper_mark_eV": -1.4}, "Sb 5s": {"electrons_per_atom": 0.7, "centre_eV": -8.28, "lower_mark_eV": -9.2, "upper_mark_eV": -4.9}, "Sb 5p": {"electrons_per_atom": 1.1, "centre_eV": -5.08, "lower_mark_eV": -6.8, "upper_mark_eV": -2.8}, "O 2p": {"electrons_per_atom": 5.0, "centre_eV": -2.62, "lower_mark_eV": -5.4, "upper_mark_eV": -0.7}}, "shares_within_0.3_eV_of_the_valence_band_top_percent": {"O 2p": 95, "Y 4d": 1, "the rest": 3}, "shares_within_0.3_eV_of_the_conduction_band_bottom_percent": {"Sb 5s": 27, "O 2p": 24, "Ga 4s": 8, "Y 4d": 3, "the rest": 38}, "shares_of_the_highest_filled_state_percent": {"O 2p": 95, "Ga 4s": 1, "the rest": 4}, "shares_of_the_lowest_empty_state_percent": {"Sb 5s": 26, "O 2p": 20, "Ga 4s": 8, "Y 4d": 3, "the rest": 43}}, "ground_state": {"method": "r²SCAN", "program": "our DFT code", "energy_above_hull_meV_per_atom": 2, "magnetic_order": "none"}, "run_times": {"this_property": ["Our DFT code, r²SCAN single point with density of states (22 atoms, 5×5×5 k-mesh, 10×10×10 k-mesh for the density of states): 36 s on 16 vCPUs (AMD EPYC)."]}}